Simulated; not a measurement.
{"material": "P4/mmm TaRu(101) on Pnma CaSc₂O₄(001)", "family": "metals on semiconductors and insulators", "design": {"substrate": "CaSc2O4", "film": "TaRu", "fit": 1}, "method": "One abrupt interface between two stoichiometric slabs in vacuum, at 0 K, with the film strained to the substrate. Indices are on the axes of each space group's standard setting. Each crystal was relaxed beforehand in r²SCAN+rVV10 in VASP. The learned potential PET-MAD ranked its faces and endings, and with D3 chose the arrangement, and but for magnetic metals and some other magnets set the film's thinning and inner displacements and each slab's far face, which DFT holds as they are. r²SCAN+rVV10 in our DFT code (PAW, 480 eV, dipole correction) relaxed up to 6 Å on each side of the interface, and the same atoms of each slab alone, for up to three pairs of endings. The values are those of the pair with the highest work of separation less the cost of its two cuts, which is the potential's less what the bare slabs gain in DFT. Band edges are those of the unstrained bulk crystals in HSE06, plus any spin–orbit shift from r²SCAN in VASP, lined up by the atoms' potentials in each slab's middle, and followed to the interface along any field there.", "check_against_measurements": {"summary": "The barriers were compared with published measurements on 249 pairs, whatever face was measured and with a pair's two barriers related by its measured gap, and were 0.45 eV off for electrons and 0.53 for holes (root mean square), with the largest misses on wide gaps. Their differences between two substrates under one metal beat predicting none, though for electrons only narrowly without the gaps of over 5 eV, but those between two metals on one substrate didn't: they were 0.44 eV off against 0.38, though 70% of those measured at 0.2 eV or more had the right sign. The works were compared with those of 62 pairs, mostly from liquid drops on ceramics or glass and then raised by 28% (the median by which the solid metals' calculated surface energies exceed their liquids' measured surface tensions), and were 0.76 J/m² too high on average, most of all on nitrides, SiC and diamond, and their differences were worse than predicting none (1.04 against 0.54 J/m²). The dipole is unchecked. Where two metals' barriers were calculated to differ by 0.65 eV or more, the measured difference was typically a third of that, so a ranking of metals is the calculation's, and may not hold in real contacts. The 25 electron barriers that were calculated at 0.6 eV or less, with 1.5 eV or more for holes, were 0.5 eV too low on average. About a fifth of the library was added after this comparison: most of its magnets, ordered alloys and semimetals, every crystal of over 24 atoms, and those with Pr, Nd or a noble gas. Eleven electron barriers with those metals, seven of them Cr's, were then 0.77 eV off, or 0.43 without Cr on BN, which was 2.2 eV too low. Three more were stopped unfinished.", "properties": {"electron barrier": {"bar": "missed, with an error in a change of substrate of 0.63 eV, against a bar of 0.40 and 1.31 for predicting no change", "least_change_taken_as_resolved": "0.65 eV"}, "hole barrier": {"bar": "missed, with an error in a change of substrate of 0.80 eV, against a bar of 0.40 and 1.71 for predicting no change", "least_change_taken_as_resolved": "0.8 eV"}}, "failed": {"a barrier's change between two metals on one substrate": "an error of 0.44 eV, against a bar of 0.40 and 0.38 for predicting no change", "work of separation": "an error in a change of 1.04 J/m², against a bar of 0.45 and 0.54 for predicting no change"}}, "known_limit": "Against measurements of liquid metals on crystals with a gap, this method's works of separation did worse than predicting no change. They are those of ideal, clean faces, and can be many times the measured ones, above all on diamond, SiC and nitrides.", "warnings": ["Only those faces of CaSc₂O₄ that have small cells were tried, so it may have one of lower energy.", "Nothing tests how far the two crystals would react in time, or whether this interface could be grown. Other faces, endings or oxygen contents can give very different values."], "caution": "Some of these results are doubtful; see the notes after them.", "substrate": {"formula": "CaSc2O4", "space_group": "Pnma", "lattice_lengths_A": [9.422, 3.139, 11.103], "face": "(001)", "cells_in_the_ending": 1, "outer_planes_before_relaxing": "O, CaO at 0.6 Å, Sc₂ at 1.2 Å, O at 1.6 Å", "on_the_relaxed_bare_face": "each element's outermost atom lies at a depth of 0.0 Å for O, 0.8 Å for Ca and 0.9 Å for Sc", "hse06_gap_eV": 5.2, "r2scan_rvv10_gap_without_spin_orbit_coupling_eV": 3.99, "spin_orbit_coupling_included": false, "bare_ionisation_energy_eV": 6.77, "bare_electron_affinity_eV": 1.58}, "film": {"formula": "TaRu", "space_group": "P4/mmm", "lattice_lengths_A": [3.042, 3.042, 3.378], "face": "(101)", "cells_in_the_ending": 1, "outer_planes_before_relaxing": "TaRu, TaRu at 2.3 Å", "on_the_relaxed_bare_face": "each element's outermost atom lies at a depth of 0.0 Å for Ta and 0.2 Å for Ru", "note": "The lattice lengths are the unstrained crystal's, and the bare levels the strained film's.", "bare_work_function_eV": 4.58}, "fit": "2 cells of TaRu(101) on 1 of CaSc₂O₄(001), with [010] along [010], in 29.6 Å² and 80 atoms; the film is strained by +3.6% and +3.2% in the plane and −3.7% along its normal", "values": {"electron_barrier_eV": 0.51, "hole_barrier_eV": 4.68, "work_of_separation_J_per_m2": 2.14, "shortest_distance_across_A": 2.11, "interface_dipole_eV": 2.49}, "standard_errors": {}, "definitions": {"electron_barrier_eV": "The substrate's conduction edge less the Fermi level.", "hole_barrier_eV": "The Fermi level less the substrate's valence edge.", "work_of_separation_J_per_m2": "The energy to part the interface into two relaxed slabs, with the film still strained.", "shortest_distance_across_A": "The shortest distance between an atom of the substrate and one of the film.", "interface_dipole_eV": "How far joining raises the film's levels against the substrate's, from where a common vacuum level puts them."}, "search": ["the learned potential PET-MAD, with D3's dispersion, relaxed 32 placings, and has a work of separation of 2.66 J/m² for this one", "CaSc₂O₄ ends, before relaxing and in one cell of its face, in O, CaO at 0.6 Å, Sc₂ at 1.2 Å, O at 1.6 Å", "TaRu ends, before relaxing and in one cell of its face, in TaRu, TaRu at 2.3 Å"], "other_endings": [], "bonding": "shortest distance across 2.11 Å (Ta–O, the film's atom first); contacts within 1.17 times their covalent radii and 0.7 Å of both atoms' shortest: Ta–O 10.1 per nm² at 2.11–2.32 Å, Ru–O 3.4 per nm² at 2.15 Å, Ru–Ca 3.4 per nm² at 3.06 Å, Ru–Sc 3.4 per nm² at 3.35 Å", "structure": {"cell_A": [[3.139, 0.0, 0.0], [0.0, 9.422, 0.0], [0.0, 0.0, 48.0]], "symbols": "O O Ca Sc Sc O O O O Sc Sc Ca O O O O Ca Sc Sc O O O O Sc Sc Ca O O O O Ca Sc Sc O O O O Sc Sc Ca O O O O Ca Sc Sc O O O O Sc Sc Ca O O Ta Ru Ta Ru Ta Ru Ta Ru Ta Ru Ta Ru Ta Ru Ta Ru Ta Ru Ta Ru Ta Ru Ta Ru", "substrate_atoms": 56, "positions_from_the_learned_potential_A": [[2.36, 0.22, 7.13], [0.79, 6.76, 7.71], [2.36, 2.31, 7.89], [2.36, 5.64, 8.19], [0.79, 8.82, 8.05], [0.79, 4.05, 8.24], [0.79, 1.34, 9.24], [2.36, 8.34, 9.66], [2.36, 5.46, 10.18], [2.36, 0.75, 10.59], [0.79, 4.04, 10.59], [0.78, 7.19, 10.98], [2.36, 2.82, 11.27], [0.79, 0.24, 11.8], [0.78, 4.91, 12.49], [2.35, 7.46, 12.97], [0.78, 2.41, 13.18], [0.78, 8.75, 13.64], [2.35, 5.46, 13.7], [2.35, 0.75, 14.04], [2.35, 3.54, 14.62], [0.78, 5.88, 15.15], [0.78, 8.67, 15.73], [0.78, 3.96, 16.07], [2.35, 0.67, 16.13], [2.35, 7.01, 16.58], [0.78, 1.96, 16.8], [2.35, 4.51, 17.28], [2.35, 9.23, 18.04], [0.78, 6.67, 18.52], [2.35, 2.3, 18.74], [2.35, 5.38, 19.19], [0.78, 8.67, 19.25], [0.78, 3.96, 19.59], [0.78, 1.17, 20.18], [2.35, 8.25, 20.7], [2.35, 5.47, 21.28], [2.35, 0.75, 21.62], [0.78, 4.04, 21.68], [0.78, 7.12, 22.14], [2.35, 2.75, 22.35], [0.78, 0.2, 22.83], [0.78, 4.81, 23.68], [2.35, 7.46, 24.14], [0.78, 2.46, 24.31], [0.78, 8.82, 24.67], [2.35, 5.44, 24.84], [2.35, 0.87, 25.05], [2.35, 3.61, 26.05], [0.79, 5.89, 26.24], [0.79, 8.82, 26.74], [0.78, 4.08, 27.43], [2.35, 0.81, 27.13], [2.36, 7.22, 27.35], [0.78, 1.95, 27.81], [2.35, 5.26, 28.62], [0.79, 4.28, 40.87], [2.36, 1.94, 40.72], [0.79, 1.92, 38.75], [2.36, 4.28, 38.7], [0.79, 4.21, 36.51], [2.36, 1.86, 36.51], [0.79, 1.68, 34.36], [2.36, 4.04, 34.34], [0.79, 3.94, 32.2], [2.35, 1.59, 32.14], [0.78, 1.55, 29.83], [2.35, 3.8, 30.19], [0.79, 8.99, 40.87], [2.36, 6.65, 40.72], [0.79, 6.63, 38.75], [2.36, 8.99, 38.7], [0.79, 8.92, 36.51], [2.36, 6.57, 36.51], [0.79, 6.41, 34.38], [2.36, 8.74, 34.32], [0.78, 8.68, 32.11], [2.36, 6.31, 32.19], [0.78, 6.27, 29.98], [2.36, 8.63, 30.1]], "relaxed_positions_A": [[2.36, 0.22, 7.13], [0.79, 6.76, 7.71], [2.36, 2.31, 7.89], [2.36, 5.64, 8.19], [0.79, 8.82, 8.05], [0.79, 4.05, 8.24], [0.79, 1.34, 9.24], [2.36, 8.34, 9.66], [2.36, 5.46, 10.18], [2.36, 0.75, 10.59], [0.79, 4.04, 10.59], [0.78, 7.19, 10.98], [2.36, 2.82, 11.27], [0.79, 0.24, 11.8], [0.78, 4.91, 12.49], [2.35, 7.46, 12.97], [0.78, 2.41, 13.18], [0.78, 8.75, 13.64], [2.35, 5.46, 13.7], [2.35, 0.75, 14.04], [2.35, 3.54, 14.62], [0.78, 5.88, 15.15], [0.78, 8.67, 15.73], [0.78, 3.96, 16.07], [2.35, 0.67, 16.13], [2.35, 7.01, 16.58], [0.78, 1.96, 16.8], [2.35, 4.51, 17.28], [2.35, 9.23, 18.04], [0.78, 6.67, 18.52], [2.35, 2.3, 18.74], [2.35, 5.38, 19.19], [0.78, 8.67, 19.25], [0.78, 3.96, 19.59], [0.78, 1.17, 20.18], [2.35, 8.25, 20.7], [2.35, 5.47, 21.28], [2.35, 0.75, 21.62], [0.78, 4.04, 21.68], [0.78, 7.12, 22.14], [2.35, 2.75, 22.35], [0.78, 0.2, 22.83], [0.78, 4.84, 23.64], [2.35, 7.46, 24.11], [0.78, 2.49, 24.38], [0.78, 8.81, 24.68], [2.35, 5.43, 24.86], [2.35, 0.85, 25.06], [2.35, 3.61, 25.99], [0.78, 5.89, 26.23], [0.78, 8.79, 26.72], [0.78, 4.09, 27.45], [2.35, 0.8, 27.13], [2.35, 7.21, 27.36], [0.79, 1.92, 27.77], [2.35, 5.24, 28.61], [0.79, 4.55, 40.89], [2.36, 2.21, 40.74], [0.78, 2.19, 38.78], [2.35, 4.55, 38.72], [0.79, 4.48, 36.54], [2.36, 2.12, 36.54], [0.79, 1.62, 34.41], [2.36, 3.91, 34.26], [0.79, 3.93, 32.19], [2.36, 1.58, 32.13], [0.79, 1.57, 29.85], [2.35, 3.73, 30.14], [0.79, 9.26, 40.89], [2.36, 6.92, 40.74], [0.78, 6.9, 38.78], [2.35, 9.26, 38.72], [0.79, 9.19, 36.54], [2.36, 6.83, 36.54], [0.79, 6.37, 34.43], [2.36, 8.65, 34.22], [0.79, 8.66, 32.1], [2.36, 6.3, 32.17], [0.78, 6.24, 29.99], [2.36, 8.62, 30.07]], "largest_force_eV_per_A": 0.038}, "notes_on_the_results": {"warnings": ["The slab of CaSc₂O₄ carries a field, by which its levels are put 0.14 eV lower at the interface than in its middle. The values are less sure for that."]}, "run_times": ["structure search with the learned potential PET-MAD and D3 (80 atoms): 171 s on 16 vCPUs (AMD EPYC).", "r²SCAN+rVV10 potentials and edges of a bulk crystal in our DFT code (28 atoms): 17 s on 16 vCPUs (Intel Xeon).", "HSE06 band edges of a bulk crystal in our DFT code (28 atoms): 17 s on 60 vCPUs (AMD EPYC).", "r²SCAN+rVV10 relaxation of a slab in our DFT code, 3 runs (24 to 80 atoms): 51 to 195 s each on 16 vCPUs (AMD EPYC).", "r²SCAN+rVV10 single point of a slab in our DFT code, 3 runs (24 to 80 atoms): 38 to 149 s each on 16 vCPUs (AMD EPYC)."]}